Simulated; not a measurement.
{"material": "P2₁3 CoSi(110) on Pnma SnS(100)", "family": "metals on semiconductors and insulators", "design": {"substrate": "SnS", "film": "CoSi", "fit": 1}, "method": "One abrupt interface between two stoichiometric slabs in vacuum, at 0 K, with the film strained to the substrate. Indices are on the axes of each space group's standard setting. Each crystal was relaxed beforehand in r²SCAN+rVV10 in VASP. The learned potential PET-MAD ranked its faces and endings, and with D3 chose the arrangement, and but for magnetic metals and some other magnets set the film's thinning and inner displacements and each slab's far face, which DFT holds as they are. r²SCAN+rVV10 in our DFT code (PAW, 480 eV, dipole correction) relaxed up to 6 Å on each side of the interface, and the same atoms of each slab alone, for up to three pairs of endings. The values are those of the pair with the highest work of separation less the cost of its two cuts, which is the potential's less what the bare slabs gain in DFT. Band edges are those of the unstrained bulk crystals in HSE06, plus any spin–orbit shift, lined up by the atoms' potentials in each slab's middle, and followed to the interface along any field there. The spin–orbit shifts of SnS are from r²SCAN in VASP.", "check_against_measurements": {"summary": "The barriers were compared with published measurements on 249 pairs, whatever face was measured and with a pair's two barriers related by its measured gap, and were 0.45 eV off for electrons and 0.53 for holes (root mean square), with the largest misses on wide gaps. Their differences between two substrates under one metal beat predicting none, though for electrons only narrowly without the gaps of over 5 eV, but those between two metals on one substrate didn't: they were 0.44 eV off against 0.38, though 70% of those measured at 0.2 eV or more had the right sign. The works were compared with those of 62 pairs, mostly from liquid drops on ceramics or glass and then raised by 28% (the median by which the solid metals' calculated surface energies exceed their liquids' measured surface tensions), and were 0.76 J/m² too high on average, most of all on nitrides, SiC and diamond, and their differences were worse than predicting none (1.04 against 0.54 J/m²). The dipole is unchecked. Where two metals' barriers were calculated to differ by 0.65 eV or more, the measured difference was typically a third of that, so a ranking of metals is the calculation's, and may not hold in real contacts. The 25 electron barriers that were calculated at 0.6 eV or less, with 1.5 eV or more for holes, were 0.5 eV too low on average. About a fifth of the library was added after this comparison: most of its magnets, ordered alloys and semimetals, every crystal of over 24 atoms, and those with Pr, Nd or a noble gas. Eleven electron barriers with those metals, seven of them Cr's, were then 0.77 eV off, or 0.43 without Cr on BN, which was 2.2 eV too low. Three more were stopped unfinished.", "properties": {"electron barrier": {"bar": "missed, with an error in a change of substrate of 0.63 eV, against a bar of 0.40 and 1.31 for predicting no change", "least_change_taken_as_resolved": "0.65 eV"}, "hole barrier": {"bar": "missed, with an error in a change of substrate of 0.80 eV, against a bar of 0.40 and 1.71 for predicting no change", "least_change_taken_as_resolved": "0.8 eV"}}, "failed": {"a barrier's change between two metals on one substrate": "an error of 0.44 eV, against a bar of 0.40 and 0.38 for predicting no change", "work of separation": "an error in a change of 1.04 J/m², against a bar of 0.45 and 0.54 for predicting no change"}}, "known_limit": "Against measurements of liquid metals on crystals with a gap, this method's works of separation did worse than predicting no change. They are those of ideal, clean faces, and can be many times the measured ones, above all on diamond, SiC and nitrides.", "warnings": ["Nothing tests how far the two crystals would react in time, or whether this interface could be grown. Other faces, endings or oxygen contents can give very different values."], "caution": "Some of these results are doubtful; see the notes after them.", "substrate": {"formula": "SnS", "space_group": "Pnma", "lattice_lengths_A": [11.164, 3.962, 4.426], "face": "(100)", "cells_in_the_ending": 1, "outer_planes_before_relaxing": "Sn, S at 0.3 Å, S at 2.6 Å, Sn at 2.9 Å", "on_the_relaxed_bare_face": "each element's outermost atom lies at a depth of 0.0 Å for Sn and 0.4 Å for S", "hse06_gap_eV": 1.13, "r2scan_rvv10_gap_without_spin_orbit_coupling_eV": 1.05, "spin_orbit_coupling_included": true, "bare_ionisation_energy_eV": 4.7, "bare_electron_affinity_eV": 3.57}, "film": {"formula": "CoSi", "space_group": "P2_13", "lattice_lengths_A": [4.376, 4.376, 4.376], "face": "(110)", "cells_in_the_ending": 1, "outer_planes_before_relaxing": "Si, CoSi at 0.6 Å, Co₂ at 1.4 Å, CoSi at 2.1 Å", "on_the_relaxed_bare_face": "each element's outermost atom lies at a depth of 0.0 Å for Si and 0.6 Å for Co", "note": "The lattice lengths are the unstrained crystal's, and the bare levels the strained film's.", "bare_work_function_eV": 5.06}, "fit": "2 cells of CoSi(110) on 3 of SnS(100), with [001] along [001], in 52.6 Å² and 112 atoms; the film is strained by +1.1% and −4.0% in the plane and +1.3% along its normal", "values": {"electron_barrier_eV": 0.48, "hole_barrier_eV": 0.65, "work_of_separation_J_per_m2": 0.77, "shortest_distance_across_A": 2.28, "interface_dipole_eV": 1.01}, "standard_errors": {}, "definitions": {"electron_barrier_eV": "The substrate's conduction edge less the Fermi level.", "hole_barrier_eV": "The Fermi level less the substrate's valence edge.", "work_of_separation_J_per_m2": "The energy to part the interface into two relaxed slabs, with the film still strained.", "shortest_distance_across_A": "The shortest distance between an atom of the substrate and one of the film.", "interface_dipole_eV": "How far joining raises the film's levels against the substrate's, from where a common vacuum level puts them."}, "search": ["the learned potential PET-MAD, with D3's dispersion, relaxed 32 placings, and has a work of separation of 0.92 J/m² for this one", "SnS ends, before relaxing and in one cell of its face, in Sn, S at 0.3 Å, S at 2.6 Å, Sn at 2.9 Å", "CoSi ends, before relaxing and in one cell of its face, in Si, CoSi at 0.6 Å, Co₂ at 1.4 Å, CoSi at 2.1 Å", "CoSi is chiral, and the search may have laid it in either hand"], "other_endings": [], "bonding": "shortest distance across 2.28 Å (Si–S, the film's atom first); contacts within 1.17 times their covalent radii and 0.7 Å of both atoms' shortest: Si–S 3.8 per nm² at 2.28–2.31 Å, Co–Sn 9.5 per nm² at 2.53–3.02 Å, Si–Sn 1.9 per nm² at 2.76 Å", "structure": {"cell_A": [[0.0, 4.426, 0.0], [-11.887, 0.0, 0.0], [0.0, 0.0, 48.0]], "symbols": "Sn S S Sn Sn S S Sn Sn S S Sn Sn S S Sn Sn S S Sn Sn S S Sn Sn S S Sn Sn S S Sn Sn S S Sn Sn S S Sn Sn S S Sn Sn S S Sn Si Co Si Co Co Co Si Si Si Co Si Co Co Co Si Si Si Co Si Co Co Co Si Si Si Co Si Co Co Co Si Si Si Co Si Co Co Co Si Si Si Co Si Co Co Co Si Si Si Co Si Co Co Co Si Si Si Co Si Co Co Co Si Si", "substrate_atoms": 48, "positions_from_the_learned_potential_A": [[-4.96, 3.97, 7.3], [-6.94, 2.23, 7.66], [-4.96, 0.01, 9.86], [-6.94, 1.74, 10.21], [-4.95, 2.77, 12.91], [-6.93, 0.07, 13.26], [-4.95, 2.28, 15.5], [-6.93, 0.56, 15.85], [-4.95, 3.87, 18.49], [-6.93, 2.14, 18.84], [-4.95, 4.36, 21.08], [-6.93, 1.66, 21.43], [-4.83, 2.88, 24.05], [-6.93, 0.14, 24.3], [-5.18, 2.51, 26.7], [-6.8, 0.43, 26.83], [-1.0, 3.97, 7.3], [-2.98, 2.23, 7.66], [-1.0, 0.01, 9.86], [-2.98, 1.74, 10.21], [-0.99, 2.77, 12.91], [-2.97, 0.07, 13.26], [-0.99, 2.28, 15.5], [-2.97, 0.56, 15.85], [-0.99, 3.87, 18.49], [-2.97, 2.14, 18.84], [-0.99, 4.36, 21.08], [-2.97, 1.66, 21.43], [-1.05, 2.94, 23.97], [-2.96, 0.15, 24.41], [-0.73, 2.36, 26.58], [-3.35, 0.25, 27.83], [-8.92, 3.97, 7.3], [-10.9, 2.23, 7.66], [-8.92, 0.01, 9.86], [-10.91, 1.74, 10.21], [-8.91, 2.77, 12.91], [-10.9, 0.07, 13.26], [-8.91, 2.28, 15.5], [-10.9, 0.56, 15.85], [-8.91, 3.87, 18.49], [-10.9, 2.14, 18.84], [-8.91, 4.36, 21.08], [-10.9, 1.66, 21.43], [-8.94, 2.89, 23.93], [-10.87, 0.16, 24.28], [-8.85, 2.25, 26.59], [-10.9, 0.45, 27.0], [-3.45, 0.01, 40.7], [-9.9, 2.21, 40.13], [-11.73, 0.94, 40.17], [-0.3, 3.2, 39.49], [-1.88, 0.94, 39.28], [-10.14, 0.03, 38.55], [-2.38, 3.1, 38.75], [-10.75, 2.28, 38.04], [-0.4, 0.07, 37.67], [-0.99, 2.24, 37.06], [-2.77, 0.9, 37.08], [-3.33, 3.17, 36.42], [-10.78, 0.95, 36.16], [-1.24, 0.02, 35.52], [-11.33, 3.11, 35.52], [-1.85, 2.28, 34.94], [-3.35, 0.06, 34.55], [-9.91, 2.23, 33.97], [-11.7, 0.9, 33.98], [-0.37, 3.17, 33.34], [-1.87, 0.96, 33.08], [-10.15, 0.04, 32.45], [-2.43, 3.1, 32.4], [-10.76, 2.28, 31.85], [-0.38, 0.09, 31.48], [-1.0, 2.24, 30.92], [-2.82, 0.87, 30.81], [-3.31, 3.13, 30.11], [-10.82, 1.03, 29.99], [-1.23, 0.05, 29.41], [-11.28, 3.2, 29.42], [-1.6, 2.28, 28.7], [-9.4, 0.01, 40.7], [-3.96, 2.21, 40.13], [-5.79, 0.94, 40.17], [-6.24, 3.2, 39.49], [-7.82, 0.94, 39.28], [-4.2, 0.03, 38.55], [-8.32, 3.1, 38.75], [-4.81, 2.28, 38.04], [-6.34, 0.07, 37.67], [-6.94, 2.24, 37.06], [-8.71, 0.9, 37.08], [-9.27, 3.17, 36.42], [-4.84, 0.95, 36.16], [-7.18, 0.02, 35.52], [-5.39, 3.11, 35.52], [-7.79, 2.28, 34.94], [-9.29, 0.06, 34.55], [-3.97, 2.23, 33.95], [-5.75, 0.89, 33.96], [-6.3, 3.16, 33.31], [-7.8, 0.96, 33.06], [-4.21, 4.42, 32.42], [-8.36, 3.1, 32.42], [-4.81, 2.27, 31.79], [-6.35, 0.05, 31.41], [-6.94, 2.23, 30.84], [-8.75, 0.9, 30.78], [-9.29, 3.2, 30.31], [-4.87, 0.93, 29.98], [-7.2, 0.01, 29.25], [-5.39, 3.03, 29.19], [-8.05, 2.33, 28.75]], "relaxed_positions_A": [[-4.96, 3.97, 7.3], [-6.94, 2.23, 7.66], [-4.96, 0.01, 9.86], [-6.94, 1.74, 10.21], [-4.95, 2.77, 12.91], [-6.93, 0.07, 13.26], [-4.95, 2.28, 15.5], [-6.93, 0.56, 15.85], [-4.95, 3.87, 18.49], [-6.93, 2.14, 18.84], [-4.95, 4.36, 21.08], [-6.93, 1.66, 21.43], [-4.85, 2.92, 23.99], [-6.94, 0.19, 24.28], [-5.15, 2.54, 26.62], [-6.68, 0.37, 26.84], [-1.0, 3.97, 7.3], [-2.98, 2.23, 7.66], [-1.0, 0.01, 9.86], [-2.98, 1.74, 10.21], [-0.99, 2.77, 12.91], [-2.97, 0.07, 13.26], [-0.99, 2.28, 15.5], [-2.97, 0.56, 15.85], [-0.99, 3.87, 18.49], [-2.97, 2.14, 18.84], [-0.99, 4.36, 21.08], [-2.97, 1.66, 21.43], [-1.07, 2.98, 23.96], [-2.98, 0.17, 24.46], [-0.72, 2.43, 26.62], [-3.4, 0.31, 27.92], [-8.92, 3.97, 7.3], [-10.9, 2.23, 7.66], [-8.92, 0.01, 9.86], [-10.91, 1.74, 10.21], [-8.91, 2.77, 12.91], [-10.9, 0.07, 13.26], [-8.91, 2.28, 15.5], [-10.9, 0.56, 15.85], [-8.91, 3.87, 18.49], [-10.9, 2.14, 18.84], [-8.91, 4.36, 21.08], [-10.9, 1.66, 21.43], [-8.93, 2.94, 23.9], [-10.88, 0.19, 24.3], [-8.83, 2.28, 26.6], [-10.86, 0.51, 26.98], [-3.46, -0.02, 40.76], [-9.91, 2.18, 40.19], [-11.74, 0.92, 40.23], [-0.31, 3.17, 39.56], [-1.89, 0.91, 39.34], [-10.15, 0.0, 38.62], [-2.39, 3.08, 38.82], [-10.76, 2.26, 38.1], [-0.41, 0.04, 37.73], [-1.0, 2.21, 37.12], [-2.78, 0.88, 37.15], [-3.34, 3.15, 36.48], [-10.79, 0.93, 36.22], [-1.24, -0.0, 35.59], [-11.34, 3.08, 35.58], [-1.86, 2.25, 35.01], [-3.36, 0.04, 34.61], [-9.91, 2.21, 34.01], [-11.72, 0.87, 34.03], [-0.37, 3.14, 33.39], [-1.89, 0.94, 33.11], [-10.16, 0.01, 32.48], [-2.43, 3.09, 32.44], [-10.76, 2.24, 31.89], [-0.38, 0.07, 31.53], [-1.0, 2.21, 30.94], [-2.84, 0.84, 30.86], [-3.31, 3.07, 30.13], [-10.83, 1.01, 29.96], [-1.24, 0.01, 29.46], [-11.28, 3.19, 29.46], [-1.59, 2.24, 28.72], [-9.41, -0.02, 40.76], [-3.97, 2.18, 40.19], [-5.8, 0.92, 40.23], [-6.25, 3.17, 39.56], [-7.83, 0.91, 39.34], [-4.21, 0.0, 38.62], [-8.33, 3.08, 38.82], [-4.82, 2.26, 38.1], [-6.35, 0.04, 37.73], [-6.95, 2.21, 37.12], [-8.72, 0.88, 37.15], [-9.28, 3.15, 36.48], [-4.85, 0.93, 36.22], [-7.19, -0.0, 35.59], [-5.4, 3.08, 35.58], [-7.8, 2.25, 35.01], [-9.3, 0.04, 34.61], [-3.97, 2.22, 34.0], [-5.77, 0.87, 34.01], [-6.31, 3.14, 33.37], [-7.82, 0.94, 33.09], [-4.23, 4.4, 32.46], [-8.36, 3.09, 32.46], [-4.83, 2.25, 31.84], [-6.36, 0.03, 31.45], [-6.96, 2.22, 30.87], [-8.76, 0.88, 30.81], [-9.3, 3.17, 30.31], [-4.89, 0.93, 30.0], [-7.21, 0.01, 29.29], [-5.4, 3.03, 29.28], [-8.03, 2.31, 28.76]], "largest_force_eV_per_A": 0.023}, "notes_on_the_results": {"warnings": ["The comparison with measurements had no search of the whole zone, and took every spin–orbit shift from r²SCAN, so it doesn't test how the edges of SnS are found here."]}, "run_times": ["structure search with the learned potential PET-MAD and D3 (112 atoms): 207 s on 16 vCPUs (AMD EPYC).", "r²SCAN+rVV10 potentials and edges of a bulk crystal in our DFT code (8 atoms): 8 s on 16 vCPUs (Intel Xeon).", "HSE06 band edges of a bulk crystal in our DFT code (8 atoms): 20 s on 16 vCPUs (Intel Xeon).", "r²SCAN+rVV10 relaxation of a slab in our DFT code, 3 runs (48 to 112 atoms): 47 to 250 s each on 16 vCPUs (AMD EPYC, Intel Xeon).", "r²SCAN+rVV10 single point of a slab in our DFT code, 3 runs (48 to 112 atoms): 72 to 295 s each on 16 vCPUs (AMD EPYC).", "HSE06 band edges of SnS, at listed points and over the zone, in our DFT code (8 atoms): 13 s on 16 vCPUs (AMD EPYC)."]}